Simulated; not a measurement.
{"reaction": "NbCl5 + Al(C2H5)3 → Nb(C2H5)Cl4 + Al(C2H5)2Cl", "what": "Exchange of ligands in the gas: Cl on Nb changes places with C2H5 on the Al of Al(C2H5)3.", "about": "One reaction of two uncharged molecules in the gas. The first is a precursor for atomic layer or chemical vapour deposition, a fragment of one or the product of its earlier exchanges, and the other a co-reactant, etchant, by-product or radical that it may meet. Such reactions run where doses overlap, and are only analogues of those on a surface. The reaction was listed by rule, so the same pair may react faster in another way, and its molecules may never have been made. Each is taken as a monomer, though some, such as BH3 and many of Al's, dimerise. Formulas show which atoms are joined, and no multiple bonds.", "method": {"program": "PySCF 2.15.1, in Gaussian basis sets with density fitting. Elements beyond Kr have scalar-relativistic core potentials, and lighter ones no relativity.", "search": "The learned potential OrbMol-v2 searched each molecule's shapes, conformers and spins. It sought the path from random guesses with the bonds half made, and by drawing the free molecules together, and followed each saddle down on both sides. Isomers of one complex are taken to interconvert freely.", "structures": "The lowest few forms of each molecule and the lowest path's saddles were relaxed in ωB97X-D3(BJ), in def2-TZVP with def2-SVP on C and H. So were that path's intermediates, and the reactants' complex and the deepest one where the potential binds them by over 34 kJ/mol, in one whole spin. That functional also gave the harmonic vibrations (by finite differences), the dipoles, the Mayer bond orders and the Hirshfeld charges, whose free atoms are spherical, spin-restricted Hartree–Fock ones.", "energies": "Single points on those structures in def2-TZVPD, with no counterpoise correction. ωB97M-V is the main method, and each molecule has the spin that is lowest in it. Open shells are unrestricted, and so is a singlet saddle, pair's complex or molecule with a partly filled d shell, where ωB97X-D3(BJ) finds that lower. Those states were tested for stability only in that functional, from which the others start. The d⁰ molecules of Cr, Ru and Os were tested too, unless a doubt says otherwise, but are taken as open shells only where all four functionals prefer that by 8 kJ/mol or more, since exact exchange favours it. Other singlet molecules are restricted and untested. r²SCAN has no exact exchange, and usually puts barriers too low. Spin–orbit coupling is left out, but for the levels of free O, OH and halogen atoms, which are from separate first-order PBE0 runs in our DFT code.", "CCSD(T)": "On restricted Hartree–Fock orbitals with a frozen core, in def2-TZVPP, plus MP2's change on going to def2-QZVPP. It isn't extrapolated to a complete basis. Transition metals' outer s and p shells, and the d shells of Ga to Br and In to I, are correlated in these valence bases with no counterpoise correction, which overbinds their saddles and complexes (by up to 26 kJ/mol, or 39%, in a few tests in MP2).", "thermal_terms": "Ideal gases at 1 bar, of rigid rotors with unscaled harmonic vibrations, each in one conformer. The entropy of modes under about 100 cm⁻¹ is damped by Grimme's formula. All the methods share these terms.", "rates": "Transition-state theory from the free reactants over each saddle, with Eckart's tunnelling. That is in series with their meeting, as hard spheres 5 Å across, and with the products' parting, by detailed balance with such a meeting (or for a single product, with its falling apart at kT/h). They're forward rates, in the limit of high pressure, with any complex in a steady state. An error of 10 kJ/mol changes one eightfold at 300 °C. The shared entropies' error can be tenfold too, and isn't in the spread."}, "known_errors": ["Against measurements on small molecules, ωB97M-V missed three of our five marks. Its reaction enthalpies are off by 7 kJ/mol on average (8%) in 27 cases with no transition metal, which passed, and by 20 (24%) in 14 with one, which missed. Its 16 rates of abstraction are off threefold on average, which passed. Its 12 other rates are off twentyfold, and their changes between like cases by 106%, which missed. The worst are its only two of transition metals: Ti(NMe2)4 with NH3 is ten million times too slow, for no known reason, and Fe(CO)4 with H2, which changes spin, 20,000 times too fast. Its 20 activation energies are off by 7 kJ/mol (42%), which missed. In that order CCSD(T), which lacks that Ti case, is off by 6%, 16%, elevenfold, eightfold and 21%. Four more cases have no calculated rate. Nearly all the rates are of silanes and germanes, and none is of Mo, W, Ru, Rh or Ir, nor of an exchange between centres, a silylation, an addition to an oxo or a transfer of O.", "In 47 random cases with a rate, most of them small, a separate search from other random starts gave one over ten times higher in 1 (2%), by 300,000 times, and over ten times lower in 2.", "DFT refines only the potential's lowest saddle for a stage, unless that fails. "], "molecules": {"NbCl5": {"spin": "singlet", "reacting_bonds": ["Nb–Cl 2.30 Å, order 1.13"], "charges_e": ["Nb +0.74"], "dipole_D": 0.02, "symmetry_number": 6}, "Al(C2H5)3": {"spin": "singlet", "reacting_bonds": ["Al–C 1.96 Å, order 1.03"], "charges_e": ["Al +0.57"], "dipole_D": 0.0, "symmetry_number": 3}, "Nb(C2H5)Cl4": {"spin": "singlet", "reacting_bonds": ["Nb–C 2.14 Å, order 1.08"], "charges_e": ["Nb +0.74"], "dipole_D": 2.01, "symmetry_number": 1}, "Al(C2H5)2Cl": {"spin": "singlet", "reacting_bonds": ["Al–Cl 2.11 Å, order 1.14"], "charges_e": ["Al +0.56"], "dipole_D": 2.16, "symmetry_number": 2}}, "reaction_enthalpy_at_298_K_kJ_mol": {"ωB97M-V": -77.6, "PW6B95-D3(BJ)": -71.0, "PBE0-D3(BJ)": -69.7, "r²SCAN-D4": -65.0, "CCSD(T)": -75.9, "range": "12.6 kJ/mol, 18% of their mean size", "signs": "agree"}, "of_which_zero_point_kJ_mol": 3.9, "reaction_entropy_at_298_K_J_mol_K": 10.3, "ωB97M-V_reaction_free_energy_at_1_bar_kJ_mol": {"100 °C": -81.8, "200 °C": -83.3, "300 °C": -84.9, "400 °C": -86.5}, "paths": [{"whole_spin": "singlet", "tries": 116, "path": "The lowest found. A lower one may exist.", "stages": [{"no_barrier": "On the potential the free reactants can fall together into an intermediate with both the old and the new bonds with no barrier. ωB97X-D3(BJ) single points at 25 places on that approach, from +7 to -108 kJ/mol over those molecules in their lowest spins, show none over 4 kJ/mol, though one between two of them wouldn't show, and that functional and basis tend to bind more than ωB97M-V does."}, {"imaginary_mode_cm-1": "52i", "enthalpy_over_the_free_reactants_at_298_K_kJ_mol": {"ωB97M-V": -81.5, "PW6B95-D3(BJ)": -83.0, "PBE0-D3(BJ)": -74.0, "r²SCAN-D4": -64.2, "range": "18.8 kJ/mol, 25% of their mean size", "signs": "agree"}, "of_which_zero_point_kJ_mol": 7.7, "entropy_at_298_K_J_mol_K": -197.1, "parting": ["Nb–Cl 2.71 Å, order 0.45", "Al–C 2.65 Å, order 0.09"], "forming": ["Nb–C 2.22 Å, order 0.96", "Al–Cl 2.18 Å, order 0.82"], "charge_on_the_first_reactants_atoms_e": -0.09, "structure_Å": "Nb 0.00 0.00 0.00; Cl -0.65 1.99 0.97; Cl 0.59 0.94 -1.96; Cl 1.98 -0.08 1.16; Cl 0.14 -2.19 -0.72; Cl -0.69 -1.14 2.37; Al -2.79 -0.58 2.23; C -3.21 0.95 3.35; H -2.62 1.84 3.09; H -4.27 1.23 3.21; C -2.96 0.56 4.82; H -3.23 1.38 5.52; H -1.90 0.32 5.00; H -3.55 -0.32 5.13; C -4.00 -2.07 1.88; H -4.72 -1.78 1.10; H -4.61 -2.18 2.80; C -3.33 -3.41 1.54; H -2.67 -3.75 2.35; H -4.06 -4.21 1.35; H -2.69 -3.33 0.64; C -2.17 -0.33 -0.34; H -1.95 -0.47 -1.41; H -2.52 -1.33 -0.05; C -3.26 0.74 -0.23; H -2.96 1.66 -0.75; H -4.20 0.38 -0.66; H -3.48 1.08 0.80"}], "lowest_complexes_found": [{"what": "the products' complex", "enthalpy_over_the_free_reactants_at_298_K_kJ_mol": {"ωB97M-V": -146.7, "PW6B95-D3(BJ)": -145.8, "PBE0-D3(BJ)": -137.6, "r²SCAN-D4": -127.5, "range": "19.2 kJ/mol, 14% of their mean size", "signs": "agree"}, "entropy_at_298_K_J_mol_K": -188.3, "parting": ["Nb–Cl 2.60 Å, order 0.58", "Al–C 3.59 Å, order 0.00"], "forming": ["Nb–C 2.14 Å, order 1.12", "Al–Cl 2.27 Å, order 0.63"], "other_bonds_between_the_two": ["Nb–H 2.37 Å, order 0.13", "Cl–Al 2.30 Å, order 0.58"], "charge_on_the_first_reactants_atoms_e": 0.05}, {"what": "an intermediate with both the old and the new bonds", "enthalpy_over_the_free_reactants_at_298_K_kJ_mol": {"ωB97M-V": -83.0, "PW6B95-D3(BJ)": -95.7, "PBE0-D3(BJ)": -85.1, "r²SCAN-D4": -78.2, "range": "17.5 kJ/mol, 20% of their mean size", "signs": "agree"}, "entropy_at_298_K_J_mol_K": -203.7, "parting": ["Nb–Cl 2.54 Å, order 0.63", "Al–C 2.16 Å, order 0.43"], "forming": ["Nb–C 2.37 Å, order 0.67", "Al–Cl 2.25 Å, order 0.60"], "other_bonds_between_the_two": ["Nb–H 2.17 Å, order 0.15"], "charge_on_the_first_reactants_atoms_e": 0.05}, {"what": "the reactants' complex", "enthalpy_over_the_free_reactants_at_298_K_kJ_mol": {"ωB97M-V": -37.4, "PW6B95-D3(BJ)": -47.2, "PBE0-D3(BJ)": -41.1, "r²SCAN-D4": -34.9, "range": "12.3 kJ/mol, 31% of their mean size", "signs": "agree"}, "entropy_at_298_K_J_mol_K": -186.1, "parting": ["Nb–Cl 2.41 Å, order 0.86", "Al–C 2.00 Å, order 0.86"], "forming": ["Nb–C 2.73 Å, order 0.30", "Al–Cl 2.54 Å, order 0.34"], "other_bonds_between_the_two": ["Nb–H 2.32 Å, order 0.13", "Nb–H 2.32 Å, order 0.13"], "charge_on_the_first_reactants_atoms_e": 0.14}]}], "rates": {"°C": [100, 200, 300, 400], "log10_rate_constant_cm3_per_molecule_and_s": {"ωB97M-V": [-9.6, -9.6, -9.6, -10.0], "PW6B95-D3(BJ)": [-9.6, -9.6, -9.6, -9.9], "PBE0-D3(BJ)": [-9.6, -9.6, -9.9, -10.5], "r²SCAN-D4": [-9.6, -9.8, -10.5, -11.2], "range": [0.0, 0.2, 0.9, 1.3]}, "ωB97M-V_log10_chance_per_collision": [0.0, 0.0, -0.1, -0.5], "ωB97M-V_limited_at_300_°C_by": "the reactants' meeting, so this is only a ceiling, and the need to line up can make the real rate far lower", "ωB97M-V_tunnelling_factor_at_the_highest_saddle": [1.0, 1.0, 1.0, 1.0]}, "doubts": ["Some of these results are doubtful; see the notes after them."], "notes_on_the_results": {"doubts": ["Its highest saddle lies below the free reactants in electronic energy, where transition-state theory overstates the rate."]}, "run_times": ["search over shapes, conformers and spins, with the learned potential OrbMol-v2, 4 runs (6 to 22 atoms): 19 to 98 s each on 4 vCPUs (AMD EPYC).", "ωB97X-D3(BJ) relaxations and vibrations, and single points in four functionals, in PySCF, 4 runs (6 to 22 atoms): 462 to 856 s each on 8 vCPUs (AMD EPYC).", "search for a reaction's path, with the learned potential OrbMol-v2 (28 atoms): 1,196 s on 16 vCPUs (AMD EPYC).", "ωB97X-D3(BJ) single points along a path, in PySCF (28 atoms): 1,855 s on 16 vCPUs (AMD EPYC).", "ωB97X-D3(BJ) saddle search and vibrations, and single points in four functionals, in PySCF (28 atoms): 7,176 s on 16 vCPUs (AMD EPYC).", "ωB97X-D3(BJ) relaxation of a complex, its vibrations, and single points in four functionals, in PySCF, 3 runs (28 atoms): 4,839 to 5,114 s each on 16 vCPUs (AMD EPYC).", "CCSD(T) in a triple-zeta basis, and MP2 in that and a quadruple-zeta one, in PySCF, 3 runs (6 to 16 atoms): 583 to 3,304 s each on 16 vCPUs (AMD EPYC).", "CCSD(T) in a triple-zeta basis, and MP2 in that and a quadruple-zeta one, in PySCF (22 atoms): 1,993 s on 32 vCPUs (AMD EPYC)."]}